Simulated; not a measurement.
{"formula": "Zr6C4P", "space_group": "Cmcm", "property": "orbital make-up of the electronic states", "method": {"name": "r²SCAN, with Löwdin's projections of the states", "program": "our DFT code", "known_error": "In our tests on 61 crystals, our DFT code and VASP agreed within 0.05 eV on a centre and 1 point on a share nine times in ten, but another choice of orbitals often changes a share by 10 to 60% of itself, and typically moves a centre by 0.1 eV, or by 0.3 for an early metal's d and 0.7 for a metal's p."}, "notes": ["Our DFT code projects the states on free atoms' orbitals, made orthogonal by Löwdin's method, and our own script averages over energy, so counts and shares are approximate.", "A shell's centre is the mean energy of the middle 80% of its filled states, over all its element's atoms, and its marks are the means around their 10% and 90% points. Its count includes its share of the bonds, so a formally empty shell has one too.", "Energies are from the Fermi level, and states are counted down to −17 eV. A shell may have gaps between its marks, so its centre is a mean and needn't be a level. Weight in a distant band can pull a mark far out, and the centre too.", "Densities of states are of both spins, and are converged to about 5%, except beside narrow peaks and in dips. Those at the Fermi level are averaged over about 0.1 eV, so beside a steep edge they take in its tail.", "The rest of the states lies in shells that aren't named, such as most elements' outer s, or in no orbital, as between the atoms. Most metals' empty p shells aren't projected on, so their neighbours' counts and shares take in part of that weight."], "structure": {"cell": {"a": 3.405, "b": 11.097, "c": 17.319}, "sites": [["Zr", "4a", 0, 0, 0], ["Zr", "4c", 0, 0.1599, 0.25], ["Zr", "8f", 0, 0.2747, 0.5784], ["Zr", "8f", 0, 0.4606, 0.1534], ["C", "8f", 0, 0.0897, 0.1246], ["C", "8f", 0, 0.3611, 0.0406], ["P", "4c", 0, 0.8372, 0.25]], "relaxed_in": "r²SCAN", "starting_structure": "a guess, made by putting other elements into a known structure and scaling its cell"}, "values": {"filled_shells": {"Zr 4d": {"electrons_per_atom": 2.9, "centre_eV": null, "lower_mark_eV": null, "upper_mark_eV": -0.6}, "C 2p": {"electrons_per_atom": 3.3, "centre_eV": -3.04, "lower_mark_eV": -4.5, "upper_mark_eV": -2.0}, "P 3p": {"electrons_per_atom": 3.8, "centre_eV": -3.96, "lower_mark_eV": -5.3, "upper_mark_eV": -2.3}}, "states_at_the_fermi_level_per_eV_per_atom": 0.18, "mean_states_per_eV_per_atom_in_ranges_from_the_fermi_level": {"−1.5 to 0 eV": 0.3, "−0.3 to 0 eV": 0.26, "0 to 0.3 eV": 0.19, "0 to 1.5 eV": 0.36}, "shares_at_the_fermi_level_percent": {"Zr 4d": 83, "C 2p": 10, "P 3p": 2, "the rest": 5}, "states_at_the_fermi_level_per_eV_per_atom_of_its_element": {"Zr 4d": 0.28, "C 2p": 0.05, "P 3p": 0.032}}, "ground_state": {"method": "r²SCAN", "program": "our DFT code", "energy_above_hull_meV_per_atom": 0, "magnetic_order": "none"}, "notes_on_the_results": {"notes": ["Part of Zr 4d lies far down, among the s bands, which pull its lower mark down to −8.3 eV, and can pull its centre too, which comes out at −3.02 eV, so neither is given as a value.", "Within 1.5 eV of the Fermi level the density of states, per eV and atom and averaged over about 0.1 eV, is highest (0.45) at +1.15 eV. Within 1.5 eV of the Fermi level it is lowest (0.17) at +0.10 eV."]}, "run_times": {"this_property": ["Our DFT code, r²SCAN single point with density of states (22 atoms, 363 k-points, 1,600-point k-mesh for the density of states): 87 s on 16 vCPUs (AMD EPYC)."]}}